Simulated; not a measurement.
{"formula": "ZnZrO3", "space_group": "R-3c", "property": "band gap", "method": {"name": "HSE06, without phonons or spin–orbit coupling, but for the values that name the coupling", "program": "dft"}, "notes": ["HSE06's band edges were sought on its k-mesh, at points where the ground state's bands lie at or near their edges, and where its own levels pointed to a narrower gap. So a place that symmetry doesn't fix is usually taken from those bands, and is only rough.", "Coordinates of k are in the reciprocal axes of the conventional cell."], "structure": {"cell": {"a": 5.346, "c": 14.573}, "sites": [["Zn", "6a", 0, 0, 0.25], ["Zr", "6b", 0, 0, 0], ["O", "18e", 0.3575, 0, 0.25]], "relaxed_in": "r²SCAN", "starting_structure": "a guess, made by putting other elements into a known structure and scaling its cell"}, "values": {"band_gap_eV": 5.36, "gap_type": "indirect", "valence_top_at": "near k = (0, 0, 0.57)", "conduction_bottom_at": "Γ", "least_direct_gap_eV": 5.41, "least_direct_gap_at": "Γ", "band_gap_with_spin_orbit_eV": 5.36}, "ground_state": {"method": "r²SCAN", "program": "dft", "energy_above_hull_meV_per_atom": 98, "band_gap_eV": 4.22, "magnetic_order": "none"}, "notes_on_the_results": {"notes": ["At their nearest, the two edges' k-points lie 0.25 Å⁻¹ apart.", "Spin–orbit coupling doesn't change the gap in r²SCAN on this structure, and so is taken not to change HSE06's."], "on_the_method": {"known_error": "In our tests on crystals other than halides to which it gave 4 to 6 eV, HSE06 missed 14 measured band gaps by 0.4 eV on average, nearly always too narrow, and 28 edges of absorption by as much, either way."}}, "run_times": {"this_property": ["HSE06 single point with band energies (10 atoms, 50 k-points, bands at 2 k-points): 8 s on 16 vCPUs (AMD EPYC).", "r²SCAN+SOC single point with band energies (10 atoms, 108 k-points, with a search for the band edges over many further k-points): 7 s on 16 vCPUs (AMD EPYC).", "Together these used 4.0 vCPU-minutes.", "Of these, the runs added for a study of the band edges with spin–orbit coupling (methods run: r²SCAN+SOC) used 1.9 vCPU-minutes.", "A calculation may also rest on runs that weren't added for it."]}}